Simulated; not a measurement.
{"material": "Fm-3m MgS(100) on Fddd BaAu₂P₄(111)", "family": "junctions of semiconductors and insulators", "design": {"substrate": "BaAu2P4", "film": "MgS", "fit": 1}, "method": "One abrupt interface between two stoichiometric slabs in vacuum, at 0 K, with the film strained to the substrate. Indices are on the axes of each space group's standard setting. Each crystal was relaxed beforehand in r²SCAN+rVV10 in VASP. The learned potential PET-MAD ranked its faces and endings, and with D3 chose the arrangement, and but for magnetic metals and some other magnets set the film's thinning and inner displacements and each slab's far face, which DFT holds as they are. r²SCAN+rVV10 in our DFT code (PAW, 480 eV, dipole correction) relaxed up to 6 Å on each side of the interface, and the same atoms of each slab alone, for up to three pairs of endings. The values are those of the pair with the highest work of separation less the cost of its two cuts, which is the potential's less what the bare slabs gain in DFT. Band edges are those of the unstrained bulk crystals in HSE06, plus any spin–orbit shift from r²SCAN in VASP, lined up by the atoms' potentials in each slab's middle, and followed to the interface along any field there.", "check_against_measurements": {"summary": "The valence offsets were compared with published measurements on 103 pairs, whatever face was measured, and the conduction offsets on 40, many of them derived from measured gaps. They were 0.91 and 0.93 eV off (root mean square). Half of the valence offsets were within 0.38 eV, but 19 missed by over 1 eV, and the worst by 3.9 eV. Sorted afterwards, those with a face that is said to be made neutral by a partly filled plane, or with a warning of a field, did no better than predicting no change, and those with a gap of over 6 eV were about 1.2 eV off. The work and the dipole are unchecked. About a fifth of the library was added after this comparison: most of its magnets, ordered alloys and semimetals, every crystal of over 24 atoms, and those with Pr, Nd or a noble gas.", "properties": {"valence offset": {"bar": "missed, with a mean error in a change of 0.92 eV, against a bar of 0.35 and 1.76 for predicting no change", "least_change_taken_as_resolved": "0.95 eV"}, "conduction offset": {"bar": "missed, with a mean error in a change of 0.70 eV, against a bar of 0.35 and 1.42 for predicting no change", "least_change_taken_as_resolved": "0.95 eV"}}}, "known_limit": "Our DFT code often warns that a k-mesh, which is shifted off Γ, lacks the crystal's symmetry. For 107 bulk crystals with that warning, the HSE06 gaps were within 0.1 eV of VASP's. Its effect on the slabs is untested.", "warnings": ["Nothing tests how far the two crystals would react in time, or whether this interface could be grown. Other faces, endings or oxygen contents can give very different values."], "caution": "Some of these results are doubtful; see the notes after them.", "substrate": {"formula": "BaAu2P4", "space_group": "Fddd", "lattice_lengths_A": [6.518, 8.895, 21.862], "face": "(111)", "cells_in_the_ending": 1, "outer_planes_before_relaxing": "Au, BaP at 0.4 Å, Au at 1.3 Å, P at 1.8 Å", "on_the_relaxed_bare_face": "each element's outermost atom lies at a depth of 0.0 Å for Au, 0.0 Å for P and 0.4 Å for Ba", "hse06_gap_eV": 0.77, "r2scan_rvv10_gap_without_spin_orbit_coupling_eV": 0.48, "spin_orbit_coupling_included": true, "bare_ionisation_energy_eV": 4.22, "bare_electron_affinity_eV": 3.45}, "film": {"formula": "MgS", "space_group": "Fm-3m", "lattice_lengths_A": [5.18, 5.18, 5.18], "face": "(100)", "cells_in_the_ending": 1, "outer_planes_before_relaxing": "MgS, MgS at 2.6 Å", "on_the_relaxed_bare_face": "each element's outermost atom lies at a depth of 0.0 Å for S and 0.2 Å for Mg", "note": "The lattice lengths are the unstrained crystal's, and the bare levels the strained film's.", "hse06_gap_eV": 3.83, "r2scan_rvv10_gap_without_spin_orbit_coupling_eV": 3.46, "spin_orbit_coupling_included": false, "bare_ionisation_energy_eV": 5.98, "bare_electron_affinity_eV": 2.15}, "fit": "9 cells of MgS(100) on 2 of BaAu₂P₄(111), with [011] along [1-10], in 124.0 Å² and 266 atoms; the film is strained by +2.4% and +0.3% in the plane and −0.5% along its normal", "values": {"valence_offset_eV": -1.78, "conduction_offset_eV": 1.29, "work_of_separation_J_per_m2": 0.61, "shortest_distance_across_A": 2.34, "interface_dipole_eV": -0.01, "alignment": "straddling (type I), with the lower conduction edge in BaAu₂P₄ and the higher valence edge in BaAu₂P₄"}, "standard_errors": {}, "definitions": {"valence_offset_eV": "The film's valence edge less the substrate's.", "conduction_offset_eV": "The film's conduction edge less the substrate's.", "work_of_separation_J_per_m2": "The energy to part the interface into two relaxed slabs, with the film still strained.", "shortest_distance_across_A": "The shortest distance between an atom of the substrate and one of the film.", "interface_dipole_eV": "How far joining raises the film's levels against the substrate's, from where a common vacuum level puts them."}, "search": ["the learned potential PET-MAD, with D3's dispersion, relaxed 30 placings of 3 pairs of endings, and has a work of separation of 0.74 J/m² for this one", "BaAu₂P₄ ends, before relaxing and in one cell of its face, in Au, BaP at 0.4 Å, Au at 1.3 Å, P at 1.8 Å", "MgS ends, before relaxing and in one cell of its face, in MgS, MgS at 2.6 Å"], "other_endings": ["in the same DFT with BaAu₂P₄ ending in Ba, Au at 0.8 Å, P at 1.3 Å, Au at 2.1 Å, which ranks 0.09 J/m² behind: valence offset −2.66 eV, conduction offset +0.40 eV, dipole +0.08 eV and work of separation 0.56 J/m², with a bare ionisation energy of 3.24 eV for BaAu₂P₄ and S–Au nearest across (its joined cell's furthest atom, of P, moved 1.23 Å; less sure, for next to no gap in the joined cell, states deep in a bare slab's gap and a rearranged joined cell)", "in the same DFT with BaAu₂P₄ ending in Au, BaP at 0.8 Å, Au at 1.7 Å, P at 2.2 Å, which ranks 0.28 J/m² behind: valence offset −2.05 eV, conduction offset +1.02 eV, dipole −0.31 eV and work of separation 0.39 J/m², with a bare ionisation energy of 4.24 eV for BaAu₂P₄ and S–Au nearest across (its joined cell's furthest atom, of Au, moved 1.62 Å; less sure, for a field in a slab, next to no gap in the joined cell, states deep in a bare slab's gap, a rearranged joined cell and a rearranged bare slab)"], "bonding": "shortest distance across 2.34 Å (S–Au, the film's atom first); contacts within 1.17 times their covalent radii and 0.7 Å of both atoms' shortest: S–Au 1.6 per nm² at 2.34–2.38 Å, Mg–P 1.6 per nm² at 2.60–2.64 Å, Mg–Au 0.8 per nm² at 3.00 Å, S–Ba 1.6 per nm² at 3.17–3.62 Å, Mg–Ba 1.6 per nm² at 3.25–3.71 Å", "structure": {"cell_A": [[-11.027, 0.0, 0.0], [3.587, -11.243, 0.0], [0.0, 0.0, 56.0]], "symbols": "Au P Ba Au P P P P P P Au Ba P Au Au P Ba Au P P P P P P Au Ba P Au Au P Ba Au P P P P P P Au Ba P Au Au P Ba Au P P P P P P Au Ba P Au Au P Ba Au P P P P P P Au Ba P Au Au P Ba Au P P P P P P Au Ba P Au Au P Ba Au P P P P P P Au Ba P Au Au P Ba Au P P P P P P Au Ba P Au Au P Ba Au P P P P P P Au Ba P Au Au P Ba Au P P P P P P Au Ba P Au Mg S Mg S Mg S Mg S Mg S Mg S Mg S Mg S Mg S Mg S Mg S Mg S Mg S Mg S Mg S Mg S Mg S Mg S Mg S Mg S Mg S Mg S Mg S Mg S Mg S Mg S Mg S Mg S Mg S Mg S Mg S Mg S Mg S Mg S Mg S Mg S Mg S Mg S Mg S Mg S Mg S Mg S Mg S Mg S Mg S Mg S Mg S Mg S Mg S Mg S Mg S Mg S Mg S Mg S Mg S Mg S Mg S Mg S Mg S Mg S Mg S Mg S Mg S", "substrate_atoms": 140, "positions_from_the_learned_potential_A": [[1.57, -7.77, 6.67], [-9.67, -2.05, 6.85], [-6.66, -6.15, 7.51], [-6.19, -2.71, 7.65], [-1.46, -10.05, 8.2], [-8.4, -2.73, 8.36], [1.29, -8.19, 8.98], [0.55, -10.23, 9.01], [-9.08, -4.62, 9.25], [-7.64, -8.42, 9.51], [-0.2, -4.48, 10.19], [-6.03, -0.98, 10.6], [-7.87, -4.9, 11.04], [0.38, -10.44, 11.38], [-7.8, -8.89, 11.79], [-8.33, -3.07, 12.22], [0.53, -6.94, 12.24], [0.53, -3.47, 13.08], [0.3, -11.14, 13.64], [-7.15, -3.51, 14.02], [-7.97, -9.15, 14.12], [-6.68, -0.03, 14.2], [-7.5, -5.68, 14.3], [-0.34, -9.29, 14.67], [1.36, -5.72, 15.24], [-9.67, -2.24, 16.07], [-0.81, -6.11, 16.09], [-6.91, -0.4, 16.52], [-0.57, -10.01, 16.91], [-6.67, -4.3, 17.33], [2.19, -8.17, 17.35], [-8.84, -4.7, 18.19], [-7.14, -1.13, 18.75], [0.03, -4.74, 19.13], [-0.79, -10.38, 19.23], [-10.53, -1.26, 19.31], [-0.33, -6.9, 19.41], [1.32, -10.51, 19.78], [-8.01, -6.94, 20.35], [-8.01, -3.47, 21.19], [0.86, -7.34, 21.21], [0.26, -1.63, 21.63], [1.1, -11.24, 22.02], [0.5, -5.53, 22.44], [-7.17, -9.4, 22.46], [-7.17, -5.92, 23.3], [0.04, -2.35, 23.86], [1.69, -5.96, 24.24], [-8.23, -0.37, 24.34], [-8.87, -2.49, 24.42], [1.34, -8.13, 24.52], [-6.12, -0.5, 24.9], [-0.83, -8.17, 25.46], [-6.34, -4.7, 26.3], [2.52, -8.57, 26.32], [-9.21, -2.71, 26.77], [-6.41, -1.24, 27.14], [-8.74, -6.86, 27.69], [0.06, -10.61, 27.41], [0.03, -7.25, 28.24], [-9.64, -3.28, 29.01], [-7.54, -7.63, 29.42], [-6.97, -1.63, 29.4], [-7.52, -3.75, 29.39], [2.96, -9.78, 29.57], [-10.42, -1.79, 30.55], [0.9, -10.2, 30.6], [0.92, -6.87, 31.11], [-1.34, -10.72, 31.02], [-7.66, -4.34, 31.6], [-3.94, -7.77, 6.67], [-4.16, -2.05, 6.85], [-1.15, -6.15, 7.51], [-0.67, -2.71, 7.65], [-6.97, -10.05, 8.2], [-2.89, -2.73, 8.36], [-4.22, -8.19, 8.98], [-4.97, -10.23, 9.01], [-3.57, -4.62, 9.25], [-2.12, -8.42, 9.51], [-5.71, -4.48, 10.19], [-0.52, -0.98, 10.6], [-2.35, -4.9, 11.04], [-5.14, -10.44, 11.38], [-2.28, -8.89, 11.79], [-2.82, -3.07, 12.22], [-4.98, -6.94, 12.24], [-4.98, -3.47, 13.08], [-5.21, -11.14, 13.64], [-1.64, -3.51, 14.02], [-2.46, -9.15, 14.12], [-1.17, -0.03, 14.2], [-1.99, -5.68, 14.3], [-5.85, -9.29, 14.67], [-4.15, -5.72, 15.24], [-4.15, -2.24, 16.07], [-6.32, -6.11, 16.09], [-1.4, -0.4, 16.52], [-6.08, -10.01, 16.91], [-1.16, -4.3, 17.33], [-3.32, -8.17, 17.35], [-3.32, -4.7, 18.19], [-1.62, -1.13, 18.75], [-5.49, -4.74, 19.13], [-6.31, -10.38, 19.23], [-5.02, -1.26, 19.31], [-5.84, -6.9, 19.41], [-4.19, -10.51, 19.78], [-2.49, -6.94, 20.35], [-2.49, -3.47, 21.19], [-4.66, -7.34, 21.21], [-5.25, -1.63, 21.63], [-4.42, -11.24, 22.02], [-5.01, -5.53, 22.44], [-1.66, -9.4, 22.46], [-1.66, -5.92, 23.3], [-5.48, -2.35, 23.86], [-3.83, -5.96, 24.24], [-2.72, -0.37, 24.34], [-3.36, -2.49, 24.42], [-4.18, -8.13, 24.52], [-0.6, -0.5, 24.9], [-6.34, -8.17, 25.46], [-0.83, -4.7, 26.3], [-3.0, -8.57, 26.32], [-3.69, -2.62, 26.77], [-0.88, -1.28, 27.17], [-3.3, -6.84, 27.66], [-5.65, -10.7, 27.32], [-5.45, -7.45, 28.38], [-4.13, -3.03, 29.05], [-2.03, -7.52, 29.36], [-1.32, -1.6, 29.5], [-2.05, -3.66, 29.47], [-2.38, -9.72, 29.28], [-5.15, -1.71, 30.58], [-4.5, -10.01, 30.16], [-4.57, -5.68, 30.79], [-6.56, -10.77, 30.88], [-1.55, -4.3, 31.63], [-9.86, -2.81, 49.15], [-0.66, -0.94, 49.33], [-0.66, -0.93, 46.73], [-2.51, -2.81, 46.66], [1.11, -10.3, 44.11], [-0.66, -0.93, 44.11], [-0.66, -0.93, 41.54], [-6.24, -10.3, 41.54], [1.11, -10.3, 38.96], [-0.66, -0.93, 38.96], [-0.65, -0.92, 36.36], [1.11, -10.27, 36.36], [1.1, -10.33, 33.81], [-0.73, -0.97, 33.79], [1.14, -6.56, 49.15], [-0.69, -4.69, 49.33], [-0.68, -4.68, 46.73], [-2.54, -6.56, 46.66], [-2.51, -2.81, 44.11], [-0.69, -4.68, 44.11], [-0.69, -4.68, 41.54], [-9.86, -2.81, 41.54], [-2.51, -2.81, 38.96], [-0.69, -4.68, 38.96], [-0.69, -4.65, 36.47], [-2.5, -2.85, 36.39], [-2.56, -2.72, 33.92], [-0.56, -4.79, 33.72], [1.11, -10.3, 49.15], [-0.72, -8.43, 49.33], [-0.71, -8.43, 46.73], [-2.57, -10.31, 46.66], [-2.54, -6.56, 44.11], [-0.71, -8.43, 44.11], [-0.71, -8.43, 41.54], [1.14, -6.56, 41.54], [-2.54, -6.56, 38.96], [-0.71, -8.43, 38.96], [-0.74, -8.47, 36.4], [-2.53, -6.56, 36.39], [-2.53, -6.64, 33.96], [-0.66, -8.35, 33.68], [-6.19, -2.81, 49.15], [-8.01, -0.94, 49.33], [-8.01, -0.93, 46.73], [-9.86, -2.81, 46.66], [-6.24, -10.3, 44.11], [-8.01, -0.93, 44.11], [-8.01, -0.93, 41.54], [-2.57, -10.3, 41.54], [-6.24, -10.3, 38.96], [-8.01, -0.93, 38.96], [-8.01, -0.92, 36.31], [-6.23, -10.29, 36.25], [-6.29, -10.37, 33.57], [-7.98, -0.96, 33.65], [-6.22, -6.56, 49.15], [-8.04, -4.69, 49.33], [-8.04, -4.68, 46.73], [1.14, -6.56, 46.66], [-9.86, -2.81, 44.11], [-8.04, -4.68, 44.11], [-8.04, -4.68, 41.54], [-6.18, -2.81, 41.54], [-9.86, -2.81, 38.96], [-8.04, -4.68, 38.96], [-8.01, -4.62, 36.48], [-9.86, -2.82, 36.31], [-9.88, -2.65, 33.75], [-8.08, -4.81, 33.85], [-6.25, -10.3, 49.15], [-8.07, -8.43, 49.33], [-8.07, -8.43, 46.73], [1.11, -10.31, 46.66], [1.14, -6.56, 44.11], [-8.07, -8.43, 44.11], [-8.07, -8.43, 41.54], [-6.21, -6.56, 41.54], [1.14, -6.56, 38.96], [-8.07, -8.43, 38.96], [-8.05, -8.5, 36.41], [1.14, -6.54, 36.52], [1.19, -6.68, 34.23], [-8.12, -8.4, 33.63], [-2.51, -2.81, 49.15], [-4.33, -0.94, 49.33], [-4.33, -0.93, 46.73], [-6.19, -2.81, 46.66], [-2.57, -10.3, 44.11], [-4.33, -0.93, 44.11], [-4.33, -0.93, 41.54], [1.11, -10.3, 41.54], [-2.57, -10.3, 38.96], [-4.33, -0.93, 38.96], [-4.34, -0.91, 36.4], [-2.58, -10.28, 36.27], [-2.52, -10.35, 33.6], [-4.28, -0.93, 33.88], [-2.54, -6.56, 49.15], [-4.36, -4.69, 49.33], [-4.36, -4.68, 46.73], [-6.21, -6.56, 46.66], [-6.18, -2.81, 44.11], [-4.36, -4.68, 44.11], [-4.36, -4.68, 41.54], [-2.51, -2.81, 41.54], [-6.18, -2.81, 38.96], [-4.36, -4.68, 38.96], [-4.37, -4.67, 36.41], [-6.19, -2.82, 36.35], [-6.1, -2.68, 33.81], [-4.38, -4.7, 33.73], [-2.57, -10.3, 49.15], [-4.39, -8.43, 49.33], [-4.39, -8.43, 46.73], [-6.24, -10.31, 46.66], [-6.21, -6.56, 44.11], [-4.39, -8.43, 44.11], [-4.39, -8.43, 41.54], [-2.54, -6.56, 41.54], [-6.21, -6.56, 38.96], [-4.39, -8.43, 38.96], [-4.39, -8.47, 36.36], [-6.22, -6.58, 36.42], [-6.25, -6.69, 34.01], [-4.38, -8.34, 33.52]], "relaxed_positions_A": [[1.57, -7.77, 6.67], [-9.67, -2.05, 6.85], [-6.66, -6.15, 7.51], [-6.19, -2.71, 7.65], [-1.46, -10.05, 8.2], [-8.4, -2.73, 8.36], [1.29, -8.19, 8.98], [0.55, -10.23, 9.01], [-9.08, -4.62, 9.25], [-7.64, -8.42, 9.51], [-0.2, -4.48, 10.19], [-6.03, -0.98, 10.6], [-7.87, -4.9, 11.04], [0.38, -10.44, 11.38], [-7.8, -8.89, 11.79], [-8.33, -3.07, 12.22], [0.53, -6.94, 12.24], [0.53, -3.47, 13.08], [0.3, -11.14, 13.64], [-7.15, -3.51, 14.02], [-7.97, -9.15, 14.12], [-6.68, -0.03, 14.2], [-7.5, -5.68, 14.3], [-0.34, -9.29, 14.67], [1.36, -5.72, 15.24], [-9.67, -2.24, 16.07], [-0.81, -6.11, 16.09], [-6.91, -0.4, 16.52], [-0.57, -10.01, 16.91], [-6.67, -4.3, 17.33], [2.19, -8.17, 17.35], [-8.84, -4.7, 18.19], [-7.14, -1.13, 18.75], [0.03, -4.74, 19.13], [-0.79, -10.38, 19.23], [-10.53, -1.26, 19.31], [-0.33, -6.9, 19.41], [1.32, -10.51, 19.78], [-8.01, -6.94, 20.35], [-8.01, -3.47, 21.19], [0.86, -7.34, 21.21], [0.26, -1.63, 21.63], [1.1, -11.24, 22.02], [0.5, -5.53, 22.44], [-7.17, -9.4, 22.46], [-7.17, -5.92, 23.3], [0.04, -2.35, 23.86], [1.69, -5.96, 24.24], [-8.23, -0.37, 24.34], [-8.87, -2.49, 24.42], [1.34, -8.13, 24.52], [-6.12, -0.5, 24.9], [-0.83, -8.17, 25.46], [-6.34, -4.7, 26.3], [2.52, -8.57, 26.32], [-9.17, -2.86, 26.76], [-6.38, -1.25, 27.13], [-8.85, -6.72, 27.45], [0.09, -10.64, 27.46], [0.01, -7.22, 28.22], [-9.53, -3.61, 29.0], [-7.64, -7.2, 29.22], [-6.92, -1.6, 29.41], [-7.36, -3.76, 29.41], [3.16, -9.32, 29.88], [-10.09, -1.81, 30.19], [1.0, -9.92, 30.61], [0.99, -6.54, 31.06], [-1.26, -10.65, 30.94], [-7.55, -4.21, 31.66], [-3.94, -7.77, 6.67], [-4.16, -2.05, 6.85], [-1.15, -6.15, 7.51], [-0.67, -2.71, 7.65], [-6.97, -10.05, 8.2], [-2.89, -2.73, 8.36], [-4.22, -8.19, 8.98], [-4.97, -10.23, 9.01], [-3.57, -4.62, 9.25], [-2.12, -8.42, 9.51], [-5.71, -4.48, 10.19], [-0.52, -0.98, 10.6], [-2.35, -4.9, 11.04], [-5.14, -10.44, 11.38], [-2.28, -8.89, 11.79], [-2.82, -3.07, 12.22], [-4.98, -6.94, 12.24], [-4.98, -3.47, 13.08], [-5.21, -11.14, 13.64], [-1.64, -3.51, 14.02], [-2.46, -9.15, 14.12], [-1.17, -0.03, 14.2], [-1.99, -5.68, 14.3], [-5.85, -9.29, 14.67], [-4.15, -5.72, 15.24], [-4.15, -2.24, 16.07], [-6.32, -6.11, 16.09], [-1.4, -0.4, 16.52], [-6.08, -10.01, 16.91], [-1.16, -4.3, 17.33], [-3.32, -8.17, 17.35], [-3.32, -4.7, 18.19], [-1.62, -1.13, 18.75], [-5.49, -4.74, 19.13], [-6.31, -10.38, 19.23], [-5.02, -1.26, 19.31], [-5.84, -6.9, 19.41], [-4.19, -10.51, 19.78], [-2.49, -6.94, 20.35], [-2.49, -3.47, 21.19], [-4.66, -7.34, 21.21], [-5.25, -1.63, 21.63], [-4.42, -11.24, 22.02], [-5.01, -5.53, 22.44], [-1.66, -9.4, 22.46], [-1.66, -5.92, 23.3], [-5.48, -2.35, 23.86], [-3.83, -5.96, 24.24], [-2.72, -0.37, 24.34], [-3.36, -2.49, 24.42], [-4.18, -8.13, 24.52], [-0.6, -0.5, 24.9], [-6.34, -8.17, 25.46], [-0.83, -4.7, 26.3], [-3.0, -8.57, 26.32], [-3.67, -2.65, 26.77], [-0.83, -1.27, 27.16], [-3.24, -6.81, 27.63], [-5.61, -10.73, 27.69], [-5.48, -7.23, 28.26], [-4.04, -3.07, 29.07], [-2.02, -7.55, 29.36], [-1.13, -1.58, 29.52], [-1.97, -3.63, 29.46], [-2.4, -9.75, 29.23], [-5.05, -1.66, 30.54], [-4.45, -9.4, 30.32], [-4.57, -5.82, 30.87], [-6.39, -8.87, 31.47], [-1.55, -4.27, 31.63], [-9.84, -2.74, 49.23], [-0.64, -0.87, 49.41], [-0.63, -0.87, 46.82], [-2.49, -2.74, 46.74], [1.13, -10.24, 44.2], [-0.64, -0.87, 44.2], [-0.64, -0.87, 41.62], [-6.22, -10.24, 41.62], [1.13, -10.24, 39.05], [-0.64, -0.87, 39.05], [-0.57, -0.9, 36.37], [1.12, -10.25, 36.49], [1.1, -10.25, 33.93], [-0.7, -0.85, 33.75], [1.16, -6.49, 49.23], [-0.67, -4.62, 49.41], [-0.66, -4.61, 46.82], [-2.52, -6.49, 46.74], [-2.49, -2.74, 44.2], [-0.66, -4.61, 44.2], [-0.66, -4.61, 41.62], [-9.84, -2.74, 41.62], [-2.49, -2.74, 39.05], [-0.66, -4.61, 39.05], [-0.63, -4.52, 36.52], [-2.48, -2.76, 36.46], [-2.52, -2.66, 33.96], [-0.56, -4.7, 33.76], [1.13, -10.24, 49.23], [-0.7, -8.37, 49.41], [-0.69, -8.36, 46.82], [-2.55, -10.24, 46.74], [-2.52, -6.49, 44.2], [-0.69, -8.36, 44.2], [-0.69, -8.36, 41.62], [1.16, -6.49, 41.62], [-2.52, -6.49, 39.05], [-0.69, -8.36, 39.05], [-0.74, -8.43, 36.44], [-2.48, -6.45, 36.51], [-2.47, -6.5, 34.08], [-0.66, -8.29, 33.76], [-6.17, -2.74, 49.23], [-7.99, -0.87, 49.41], [-7.99, -0.87, 46.82], [-9.84, -2.74, 46.74], [-6.22, -10.24, 44.2], [-7.99, -0.87, 44.2], [-7.99, -0.87, 41.62], [-2.55, -10.24, 41.62], [-6.22, -10.24, 39.05], [-7.99, -0.87, 39.05], [-8.03, -0.89, 36.32], [-6.21, -10.23, 36.37], [-6.27, -10.2, 33.7], [-7.94, -0.87, 33.68], [-6.2, -6.49, 49.23], [-8.02, -4.62, 49.41], [-8.02, -4.61, 46.82], [1.16, -6.49, 46.74], [-9.84, -2.74, 44.2], [-8.02, -4.61, 44.2], [-8.02, -4.61, 41.62], [-6.16, -2.74, 41.62], [-9.84, -2.74, 39.05], [-8.02, -4.61, 39.05], [-8.02, -4.54, 36.49], [-9.83, -2.75, 36.48], [-9.88, -2.19, 32.79], [-7.99, -4.87, 33.87], [-6.22, -10.24, 49.23], [-8.05, -8.37, 49.41], [-8.04, -8.36, 46.82], [1.13, -10.24, 46.74], [1.16, -6.49, 44.2], [-8.05, -8.36, 44.2], [-8.05, -8.36, 41.62], [-6.19, -6.49, 41.62], [1.16, -6.49, 39.05], [-8.05, -8.36, 39.05], [-8.06, -8.42, 36.5], [1.13, -6.44, 36.62], [1.14, -6.58, 34.3], [-8.24, -8.37, 34.0], [-2.49, -2.74, 49.23], [-4.31, -0.87, 49.41], [-4.31, -0.87, 46.82], [-6.16, -2.74, 46.74], [-2.55, -10.24, 44.2], [-4.31, -0.87, 44.2], [-4.31, -0.87, 41.62], [1.13, -10.24, 41.62], [-2.55, -10.24, 39.05], [-4.31, -0.87, 39.05], [-4.33, -0.84, 36.46], [-2.56, -10.24, 36.39], [-2.48, -10.27, 33.59], [-4.26, -0.86, 33.94], [-2.52, -6.49, 49.23], [-4.34, -4.62, 49.41], [-4.34, -4.61, 46.82], [-6.19, -6.49, 46.74], [-6.16, -2.74, 44.2], [-4.34, -4.61, 44.2], [-4.34, -4.61, 41.62], [-2.49, -2.74, 41.62], [-6.16, -2.74, 39.05], [-4.34, -4.61, 39.05], [-4.36, -4.62, 36.42], [-6.17, -2.75, 36.42], [-6.07, -2.64, 33.87], [-4.31, -4.59, 33.78], [-2.55, -10.24, 49.23], [-4.37, -8.37, 49.41], [-4.37, -8.36, 46.82], [-6.22, -10.24, 46.74], [-6.19, -6.49, 44.2], [-4.37, -8.36, 44.2], [-4.37, -8.36, 41.62], [-2.52, -6.49, 41.62], [-6.19, -6.49, 39.05], [-4.37, -8.36, 39.05], [-4.35, -8.39, 36.41], [-6.19, -6.49, 36.48], [-6.3, -6.77, 34.0], [-4.25, -8.26, 33.81]], "largest_force_eV_per_A": 0.049}, "notes_on_the_results": {"warnings": ["Alone, the slab of BaAu₂P₄ has states deep in its gap, as a face that isn't fully reconstructed does. Its bare levels, the dipole and the work may therefore be far from a real surface's, and so may the line-up where the crystals hardly bond.", "The joined cell has next to no gap in r²SCAN, so the offsets depend on how the states there are filled.", "The joined cell has rearranged, moving an atom of Mg in MgS by 1.2 Å, and another search could end elsewhere.", "Alone, the slab of BaAu₂P₄ has rearranged, moving an atom of Au by 2.1 Å. Its bare levels are that slab's, and the work is measured against it."]}, "run_times": ["structure search with the learned potential PET-MAD and D3 (266 atoms): 832 s on 16 vCPUs (AMD EPYC).", "r²SCAN+rVV10 potentials and edges of a bulk crystal in our DFT code, 2 runs (2 to 14 atoms): 3 to 11 s each on 16 vCPUs (AMD EPYC).", "HSE06 band edges of a bulk crystal in our DFT code, 2 runs (2 to 14 atoms): 4 to 13 s each on 16 vCPUs (AMD EPYC).", "r²SCAN+rVV10 relaxation of a slab in our DFT code, 7 runs (126 to 266 atoms): 116 to 3,426 s each on 16 vCPUs (AMD EPYC, Intel Xeon).", "r²SCAN+rVV10 single point of a slab in our DFT code, 7 runs (126 to 266 atoms): 57 to 424 s each on 16 vCPUs (AMD EPYC)."]}